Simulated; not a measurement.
{"formula": "Ra3SeS2", "space_group": "P-3m1", "property": "Bader charges", "method": {"name": "r²SCAN+rVV10, with Bader's analysis of the density", "program": "our DFT code", "known_error": "In our tests on over 100 crystals, our DFT code's and VASP's mean charges of an element differed by 0.01 e in the median, and by about 0.3 e at most, in perchlorates, where our DFT code's match a calculation with all the electrons."}, "notes": ["A Bader charge is not an oxidation state: in a salt it's usually smaller, and in an alloy it also counts how the atoms share the space.", "Our own script averages the atoms' charges, and gives any maximum of the density on a bond between two like atoms of a non-metal or metalloid to those atoms.", "The values leave out spin–orbit coupling.", "The remaining notes are on the crystal's structure and ground state.", "Nearly all the compounds of Ra from which the hull is built are copies of like elements' compounds, so a missing competing phase is likelier than usual.", "The gap in r²SCAN+rVV10 is typically 20 to 30% too narrow, by our tests.", "With spin–orbit coupling a gap in r²SCAN+rVV10 is usually too narrow, so it needn't be nearer the real one than the gap without."], "values": {"mean_charges_e": {"Ra": 1.49, "Se": -1.46, "S": -1.5}, "mean_basin_volumes_Å3": {"Ra": 32.8, "Se": 44.1, "S": 39.4}}, "structure": {"cell": {"a": 4.707, "c": 11.534}, "sites": [["Ra", "1a", 0, 0, 0], ["Ra", "2d", "1/3", "2/3", 0.326], ["Se", "1b", 0, 0, 0.5], ["S", "2d", "1/3", "2/3", 0.837]], "relaxed_in": "r²SCAN+rVV10", "starting_structure": "a guess, made by putting other elements into another crystal's structure, with its cell estimated from like compounds, by learned potentials and a fit to DFT's volumes"}, "ground_state": {"method": "r²SCAN+rVV10", "program": "our DFT code", "energy_above_hull_meV_per_atom": 3, "magnetic_order": "none"}, "run_times": {"this_property": ["Our DFT code, r²SCAN+rVV10 single point with Bader charges (6 atoms, 243 k-points): 37 s on 4 vCPUs (Intel Xeon)."]}}